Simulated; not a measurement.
{"formula": "Ba4InP4", "space_group": "P4_2/nmc", "property": "orbital make-up of the electronic states", "method": {"name": "r²SCAN+rVV10, with Löwdin's projections of the states", "program": "our DFT code", "known_error": "In our tests on 61 crystals, our DFT code and VASP agreed within 0.05 eV on a centre and 1 point on a share nine times in ten, but another choice of orbitals often changes a share by 10 to 60% of itself, and typically moves a centre by 0.1 eV, or by 0.3 for an early metal's d and 0.7 for a metal's p."}, "notes": ["Our DFT code projects the states on free atoms' orbitals, made orthogonal by Löwdin's method, and our own script averages over energy, so counts and shares are approximate.", "A shell's centre is the mean energy of the middle 80% of its filled states, over all its element's atoms, and its marks are the means around their 10% and 90% points. Its count includes its share of the bonds, so a formally empty shell has one too.", "Energies are from the Fermi level, and states are counted down to −17 eV. A shell may have gaps between its marks, so its centre is a mean and needn't be a level. Weight in a distant band can pull a mark far out, and the centre too.", "Densities of states are of both spins, and are converged to about 5%, except beside narrow peaks and in dips. Those at the Fermi level are averaged over about 0.1 eV, so beside a steep edge they take in its tail.", "The rest of the states lies in shells that aren't named, such as most elements' outer s, or in no orbital, as between the atoms. Most metals' empty p shells aren't projected on, so their neighbours' counts and shares take in part of that weight.", "The empty d shell of Ba is projected on for the shares, and not for the counts.", "The d shell of Ba is wide enough to take in part of the neighbours' states, so its weight at the Fermi level can be too high.", "These states are calculated without spin–orbit coupling, which would split Ba 5p and In 5p."], "values": {"filled_shells": {"Ba 5p": {"electrons_per_atom": 6.0, "centre_eV": -12.73, "lower_mark_eV": -13.0, "upper_mark_eV": -12.1}, "In 5s": {"electrons_per_atom": 1.1, "centre_eV": -6.04, "lower_mark_eV": -10.6, "upper_mark_eV": -4.2}, "In 5p": {"electrons_per_atom": 2.0, "centre_eV": null, "lower_mark_eV": null, "upper_mark_eV": -1.5}, "P 3p": {"electrons_per_atom": 4.5, "centre_eV": -0.96, "lower_mark_eV": -2.8, "upper_mark_eV": -0.2}}, "states_at_the_fermi_level_per_eV_per_atom": 0.87, "mean_states_per_eV_per_atom_in_ranges_from_the_fermi_level": {"−1.5 to 0 eV": 1.11, "−0.3 to 0 eV": 1.34, "0 to 0.3 eV": 0.37, "0 to 1.5 eV": 0.097}, "shares_at_the_fermi_level_percent": {"P 3p": 83, "Ba 5d": 12, "the rest": 4}, "states_at_the_fermi_level_per_eV_per_atom_of_its_element": {"Ba 5d": 0.24, "In 5s": 0.001, "In 5p": 0.011, "P 3p": 1.64}}, "structure": {"origin_choice": 2, "cell": {"a": 9.297, "c": 6.829}, "sites": [["Ba", "8g", 0.25, 0.0202, 0.5662], ["In", "2a", 0.75, 0.25, 0.75], ["P", "8g", 0.25, 0.5188, 0.0418]], "relaxed_in": "r²SCAN+rVV10", "starting_structure": "a guess, made by putting other elements into a known structure and scaling its cell"}, "ground_state": {"method": "r²SCAN+rVV10", "program": "our DFT code", "energy_above_hull_meV_per_atom": 117, "magnetic_order": "none"}, "notes_on_the_results": {"notes": ["Part of In 5p lies far down, among the s bands, which pull its lower mark down to −10.8 eV, and can pull its centre too, which comes out at −4.48 eV, so neither is given as a value.", "Within 1.5 eV of the Fermi level the density of states, per eV and atom and averaged over about 0.1 eV, is highest (1.54) at −0.40 eV. It stays above half of that from −1.23 to +0.03 eV. Unaveraged, it is under 0.002, as in a gap or a very light band, from about +0.29 to +0.99 eV."]}, "run_times": {"this_property": ["Our DFT code, r²SCAN+rVV10 single point with density of states, 2 runs (18 atoms, 80 k-points, 490-point k-mesh for the density of states): 52 to 54 s each on 16 vCPUs (AMD EPYC).", "Of these, the runs added for the analysis of the shells (methods run: r²SCAN+rVV10) used 14 vCPU-minutes.", "Of these, the runs added for the analysis of the Fermi level (methods run: r²SCAN+rVV10) used 14 vCPU-minutes.", "A calculation may also rest on runs that weren't added for it."]}}